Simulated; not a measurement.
{"formula": "Fr2TaI6", "space_group": "I4/mmm", "property": "a calculation that gave no result", "of": {"calculation": "magnetocrystalline anisotropy", "settings": {"functional": "r2SCAN", "self-consistent": false}}, "method": {"name": "magnetocrystalline anisotropy, for the crystal as relaxed in r²SCAN+rVV10", "program": "dft"}, "notes": ["The remaining notes are on the crystal's structure and ground state.", "Nearly all the compounds of Fr from which the hull is built are copies of like elements' compounds, so a missing competing phase is likelier than usual.", "The ground state's two gaps alone don't show whether spin–orbit coupling has inverted the bands.", "Without a U, the gap in r²SCAN+rVV10 of a compound with moments on an open d shell can be several times too narrow.", "The magnetic orders were compared without spin–orbit coupling, which is strong on Ta, and can change which is lowest.", "r²SCAN+rVV10 can choose the wrong magnetic order, or give one to a crystal that really has none."], "caution": "The crystal's structure or ground state is in some doubt; see the notes after the results.", "structure": {"cell": {"a": 8.336, "c": 11.149}, "sites": [["Fr", "4d", 0, 0.5, 0.25], ["Ta", "2a", 0, 0, 0], ["I", "4e", 0, 0, 0.2485], ["I", "8h", 0.2389, 0.2389, 0]], "relaxed_in": "r²SCAN+rVV10", "starting_structure": "a guess, made by putting other elements into another crystal's structure, with its cell estimated from like compounds, by learned potentials and a fit to DFT's volumes"}, "ground_state": {"method": "r²SCAN+rVV10", "program": "dft", "energy_above_hull_meV_per_atom": 0, "magnetic_order": "ferromagnetic", "kind_of_order_is_decided_in_this_method": false}, "notes_on_the_results": {"notes": ["The anisotropy is not settled, since the spins' response to spin–orbit coupling could not be solved in second variation. Self-consistent runs, which don't need that response, weren't made.", "The remaining notes are on the crystal's structure and ground state.", "The crystal's relaxation began in space group Fm-3m with 9 atoms in the primitive cell, and didn't keep that symmetry.", "The magnetic order is undecided, since the lowest states are too close to rank with confidence."]}, "run_times": {"this_calculation": ["r²SCAN single point with force-theorem magnetic anisotropy, stopped by an error (18 atoms, 64 k-points, spin-polarised): 6.9 min on 16 vCPUs (Intel Xeon).", "r²SCAN single point (18 atoms, 64 k-points, spin-polarised): 40 s on 16 vCPUs (AMD EPYC).", "pymatgen, Ewald sums of magnetic dipoles: 1 s on 4 vCPUs (AMD EPYC).", "Together these used 2.0 vCPU-hours."]}}